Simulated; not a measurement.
{"property": "how strain changes a point defect's energies", "host": "α-quartz", "formula": "SiO2", "defect": "C on a site of Si paired with an interstitial Li", "symbol": "C_Si–Li_i", "method": "Plane-wave PAW DFT, in a supercell of 144 sites with one k-point away from Γ, Gaussian smearing of 0.01 eV and no symmetry, at 0 K and without vibrations, dispersion or spin–orbit coupling. Each charge starts from its own lowest site, structure and spin, which a search of many sites, rebonded shapes and random moves had found in r²SCAN and HSE06, without strain and with an older build. HSE06 relaxed the atoms to 0.005 eV/Å without strain, and to 0.01 at each strain of the series. DD-r²SCAN and r²SCAN each moved the atoms again, without strain. Each method has its own lattice and elastic constants, and its cutoff's middle is 510 eV in HSE06, 570 eV in DD-r²SCAN and 570 eV in r²SCAN. DD-r²SCAN is a dielectric-dependent global hybrid on r²SCAN, whose 41.7% of exact exchange is the inverse of r²SCAN's optical permittivity. G₀W₀ gives only the slope of the host's gap, on r²SCAN's orbitals and lattice and among 4×4×2 k-points, and warned that its gap or screening isn't converged. Each relaxed cell was searched for lower electronic states, with an open shell's net spin held. A strained one starts from the unstrained structure and magnetic order, so another form may come lower under strain. Dipoles come from the stress less the perfect supercell's, averaged over the defect's own symmetry. Charged formation energies have Kumagai and Oba's correction, with r²SCAN's static permittivity and its slope in the strain. Their dipoles take the band edge's own slope, in place of the program's estimated offset.", "known_error": "Against measurements, and as a share of their mean size, HSE06 missed the volumes of 12 dopants in Si, Ge, GaAs and diamond by 20% on average, the pressure shifts of 16 levels in Si, Ge, GaAs and InP by 19%, and the traceless dipoles of 6 defects in Si and diamond by 26%, with every clear sign right. Most of those levels' shifts are largely the band's own. No other host was checked, and so no oxide or nitride.", "definitions": "Strain and stress are positive in tension. The conventional cell's a lies along x and its b in the plane of x and y, and tensors are listed as xx, yy, zz, yz, xz and xy. The elastic dipole is minus the formation energy's slope in the strain, with the atoms' chemical potentials fixed. The relaxation volume is that energy's slope in the pressure, where 1 Å³ is 6.24 meV/GPa. It's the crystal's change of volume at a fixed number of sites. An atom's listed neighbours are only its nearest, and may leave out bonds that are over about a tenth longer. A charged defect's values depend on where its electrons go, and have the Fermi level tied to the valence band's top unless they name the conduction band. Where a strain splits either edge, dipoles and slopes take its mean, while the series takes the highest valence state and the lowest conduction one. Under biaxial strain the crystal is a film on the named plane with a free face, and under uniaxial stress a bar along the named direction with free sides, both by linear elasticity. Slopes are for the printed orientation under each equivalent plane or direction. The series takes at each sign the one that lowers the energy most, as if the defect could turn. Each charge is oriented and turned by itself, so the difference of two charges' printed slopes needn't be a level's. The values hold only for the printed form and its copies under the host's symmetry. Any form on an unlike site or along an unlike bond wasn't strained, though it can lie close in energy and have slopes of the other sign.", "notes": ["In this host relaxation volumes, and the slopes that follow from them, can depend on the supercell's size. In r²SCAN a larger supercell changed 5 of 14 tested states' relaxation volumes in this host by 12 to 26%.", "A charged state's volume from the pressure series' energies is rough in this host. A level that involves a strongly relaxed state can depend on the cell. ", "All the methods share a supercell and k-point that needn't have the host's symmetry. Where an unpaired electron has nearly equal orbitals to choose from, that can pick one or turn the dipole."], "host_crystal": {"space_group": "P3_221", "a_b_c_Å": {"HSE06": [4.982, 4.982, 5.467], "DD-r²SCAN": [4.904, 4.904, 5.392], "r²SCAN": [4.919, 4.919, 5.416]}, "volume_per_atom_Å3": {"HSE06": 13.06, "DD-r²SCAN": 12.48, "r²SCAN": 12.61}, "bulk_modulus_GPa": {"HSE06": 32, "DD-r²SCAN": 36, "r²SCAN": 38}, "elastic_constants_in_HSE06_GPa": {"C11": 87, "C12": -3, "C13": 7, "C14": 20, "C24": -20, "C33": 94, "C44": 55, "C56": 20, "C66": 45}, "band_gap_eV": {"HSE06": 7.7, "DD-r²SCAN": 10.63, "r²SCAN": 6.61}, "gap_under_pressure_meV_per_GPa": {"HSE06": 105.0, "DD-r²SCAN": 129.0, "r²SCAN": 93.1, "G₀W₀": 77.2}, "dipole_to_add_per_unit_charge_for_the_conduction_band_in_HSE06_eV": [3.5, 3.5, 3.0, 0.0, 0.0, 0.0]}, "states": [{"charge": 1, "net_spin_μB": 0, "structure_in_HSE06": {"point_group_within_0.1_Å": "2", "in_words": "One C has 4 O at 1.36 to 1.43 Å, and lies on a site of Si, which in the perfect crystal has 4 neighbours at a mean 1.61 Å. One Li lies between the sites, with 4 O at 1.94 to 2.02 Å and 1 Si at 2.66 Å.", "nearest_atoms_Å": ["C 1.26 -0.04 0.05", "Li -1.25 -0.02 0.02", "O 2.01 -0.61 1.02", "O 2.04 0.52 -0.91", "O 0.35 -0.96 -0.55", "O 0.35 0.90 0.62", "O -2.85 0.73 -0.96", "O -2.82 -0.77 1.01", "Si -3.91 -0.04 0.04"]}, "Bader_charges_and_volumes_in_HSE06": "C +2.30 e and 2.3 Å³; Li +0.91 e and 3.3 Å³; the perfect host's O -1.68 e and 18.2 Å³; the perfect host's Si +3.35 e and 2.7 Å³", "elastic_dipole_eV": {"HSE06": [-2.9, -9.0, -7.5, 1.7, 0.1, 0.2], "DD-r²SCAN": [-3.1, -8.9, -7.6, 1.9, 0.1, 0.1], "r²SCAN": [-2.9, -8.2, -7.0, 1.8, 0.0, 0.0]}, "relaxation_volume_Å3": {"HSE06": -32.0, "DD-r²SCAN": -28.7, "r²SCAN": -25.0}, "relaxation_volume_with_the_Fermi_level_at_the_conduction_band_Å3": {"HSE06": -15.1, "DD-r²SCAN": -8.1, "r²SCAN": -10.1}, "slopes_of_the_formation_energy": {"meV_per_%_of_biaxial_strain": {"(0 0 1)": {"HSE06": 107, "DD-r²SCAN": 108, "r²SCAN": 95}}, "meV_per_%_of_strain_under_uniaxial_stress": {"[1 0 0]": {"HSE06": 26, "DD-r²SCAN": 20, "r²SCAN": 15}, "[1 1 0]": {"HSE06": 62, "DD-r²SCAN": 58, "r²SCAN": 52}, "[0 1 0]": {"HSE06": 66, "DD-r²SCAN": 60, "r²SCAN": 52}}}}, {"charge": 0, "net_spin_μB": 1, "structure_in_HSE06": {"point_group_within_0.04_Å": "1", "in_words": "One C lies between the sites, with 3 O at 1.33 to 1.40 Å. One Li lies between the sites, with 1 O at 1.70 Å and 1 O at 2.00 Å. One O has 1 Si at 1.55 Å and 1 Li at 1.70 Å, and lies 0.41 Å from a site of O, which in the perfect crystal has 2 neighbours at a mean 1.61 Å. A site of Si, which in the perfect crystal has 4 neighbours at a mean 1.61 Å, is empty, with 3 O at 1.43 to 1.54 Å and 1 O at 1.97 Å from its middle. The host's other largest moves are O by 0.35 Å and O by 0.32 Å. The largest moments, in μB, are 0.56 on C, 0.12 on O, 0.12 on O and 0.10 on O.", "nearest_atoms_Å": ["C -1.41 0.77 0.47", "O 1.27 0.05 -0.64", "Li 0.56 -1.33 0.03", "O -0.56 1.62 1.03", "O -1.14 -0.57 0.78", "O -1.65 0.98 -0.84", "Si 2.10 0.65 -1.80", "O 3.64 0.97 -1.29"]}, "Bader_charges_and_volumes_in_HSE06": "C +1.79 e and 6.0 Å³; Li +0.90 e and 3.5 Å³; O -1.65 e and 20.7 Å³", "elastic_dipole_eV": {"HSE06": [5.7, -3.4, -2.3, 2.6, -6.4, -3.2], "DD-r²SCAN": [5.1, -2.7, -2.5, 2.4, -6.1, -2.9], "r²SCAN": [4.9, -1.9, -2.1, 1.8, -5.8, -2.5]}, "relaxation_volume_Å3": {"HSE06": 0.6, "DD-r²SCAN": 0.8, "r²SCAN": 2.1}, "slopes_of_the_formation_energy": {"meV_per_%_of_biaxial_strain": {"(0 0 1)": {"HSE06": -26, "DD-r²SCAN": -29, "r²SCAN": -35}}, "meV_per_%_of_strain_under_uniaxial_stress": {"[1 0 0]": {"HSE06": -50, "DD-r²SCAN": -47, "r²SCAN": -48}, "[1 1 0]": {"HSE06": 15, "DD-r²SCAN": 13, "r²SCAN": 10}, "[0 1 0]": {"HSE06": -2, "DD-r²SCAN": -2, "r²SCAN": -5}}}}, {"charge": -1, "net_spin_μB": 0, "structure_in_HSE06": {"point_group_within_0.1_Å": "1", "in_words": "One Li lies between the sites, with 2 O at 1.72 to 1.74 Å. One C lies between the sites, with 2 O at 1.32 to 1.34 Å. One O has 1 Si at 1.55 Å and 1 Li at 1.74 Å, and lies 0.44 Å from a site of O, which in the perfect crystal has 2 neighbours at a mean 1.61 Å. A site of Si, which in the perfect crystal has 4 neighbours at a mean 1.61 Å, is empty, with 2 O at 1.57 to 1.66 Å, 1 O at 1.92 Å and 1 O at 2.09 Å from its middle. In all, the count of empty sites is 1, and that of guests and atoms off their own sites 4. The host's other largest moves are O by 0.59 Å, O by 0.40 Å, O by 0.38 Å and O by 0.36 Å.", "nearest_atoms_Å": ["O -0.59 -1.51 0.18", "O 0.31 1.63 0.24", "Li 1.04 -1.51 -0.40", "C -0.90 1.15 0.03", "O -0.99 0.95 -1.29", "Si -1.39 -1.97 1.43", "O 2.11 -0.26 -0.91", "O -2.39 -3.22 1.00", "O 4.38 0.67 -1.71"]}, "Bader_charges_and_volumes_in_HSE06": "Li +0.90 e and 3.4 Å³; C +1.24 e and 10.4 Å³; O -1.64 e and 20.5 Å³", "elastic_dipole_eV": {"HSE06": [8.1, 6.8, -4.6, -1.4, -5.4, 1.0], "DD-r²SCAN": [9.7, 8.2, -3.8, -1.3, -5.1, 1.4], "r²SCAN": [9.8, 8.1, -2.9, -1.3, -5.0, 1.5]}, "relaxation_volume_Å3": {"HSE06": 19.8, "DD-r²SCAN": 23.8, "r²SCAN": 24.0}, "relaxation_volume_with_the_Fermi_level_at_the_conduction_band_Å3": {"HSE06": 3.0, "DD-r²SCAN": 3.1, "r²SCAN": 9.1}, "slopes_of_the_formation_energy": {"meV_per_%_of_biaxial_strain": {"(0 0 1)": {"HSE06": -155, "DD-r²SCAN": -185, "r²SCAN": -186}}, "meV_per_%_of_strain_under_uniaxial_stress": {"[1 0 0]": {"HSE06": -86, "DD-r²SCAN": -93, "r²SCAN": -92}, "[1 1 0]": {"HSE06": -94, "DD-r²SCAN": -104, "r²SCAN": -101}, "[0 1 0]": {"HSE06": -42, "DD-r²SCAN": -40, "r²SCAN": -40}}}}], "levels": [{"transition": "(+1/0)", "above_the_valence_band_eV": {"HSE06": 5.5, "DD-r²SCAN": 7.34, "r²SCAN": 4.65}, "growth_of_its_distance_from_the_valence_band_meV_per_GPa": {"HSE06": 203, "DD-r²SCAN": 184, "r²SCAN": 169}, "growth_of_its_distance_from_the_conduction_band_meV_per_GPa": {"HSE06": -98, "DD-r²SCAN": -55, "r²SCAN": -76}}, {"transition": "(0/-1)", "above_the_valence_band_eV": {"HSE06": 5.7, "DD-r²SCAN": 7.73, "r²SCAN": 4.88}, "growth_of_its_distance_from_the_valence_band_meV_per_GPa": {"HSE06": 120, "DD-r²SCAN": 143, "r²SCAN": 137}, "growth_of_its_distance_from_the_conduction_band_meV_per_GPa": {"HSE06": -15, "DD-r²SCAN": -14, "r²SCAN": -44}}], "agreement_of_the_methods": "Each of the defect's volumes and slopes has 3 methods. Of the 20 that aren't close to zero, they agree on every sign, and their range is a median 19% of the largest size. They agree on the order of the charges' volumes.", "series_in_HSE06": {"hydrostatic_pressure": {"volume_change_%": [-1.5, 0.0, 1.5], "pressure_GPa": [0.52, 0.0, -0.45], "band_gap_eV": [7.754, 7.702, 7.649], "charge_+1": {"change_in_formation_energy_meV": [-98, 0, 103], "the_same_at_the_conduction_band_meV": [-46, 0, 50], "mean_distance_from_C_to_its_4_nearest_O_Å": [1.391, 1.392, 1.393], "mean_distance_from_Li_to_its_4_nearest_O_Å": [1.974, 1.975, 1.973]}, "charge_0": {"change_in_formation_energy_meV": [2, 0, -1], "mean_distance_from_C_to_its_3_nearest_O_Å": [1.359, 1.36, 1.361], "mean_distance_from_Li_to_its_1_nearest_O_Å": [1.699, 1.699, 1.699]}, "charge_-1": {"change_in_formation_energy_meV": [66, 0, -56], "mean_distance_from_Li_to_its_2_nearest_O_Å": [1.725, 1.727, 1.729], "mean_distance_from_C_to_its_2_nearest_O_Å": [1.327, 1.328, 1.329]}, "(+1/0)_above_the_valence_band_eV": [5.599, 5.499, 5.395], "(0/-1)_above_the_valence_band_eV": [5.762, 5.698, 5.642]}, "biaxial_strain_on_(0 0 1)": {"strain_%": [-2.0, -1.0, 0.0, 1.0, 2.0], "stress_GPa": [-1.82, -0.88, 0.0, 0.78, 1.53], "volume_change_per_unit_strain": 1.85, "band_gap_eV": [7.834, 7.768, 7.702, 7.633, 7.55], "rise_of_the_valence_top_beyond_its_mean_slope_meV": [-1, -1, 0, 4, 21], "charge_+1": {"change_in_formation_energy_meV": [-216, -109, 0, 114, 246], "the_same_at_the_conduction_band_meV": [-85, -44, 0, 45, 94], "mean_distance_from_C_to_its_4_nearest_O_Å": [1.39, 1.391, 1.392, 1.393, 1.394], "mean_distance_from_Li_to_its_4_nearest_O_Å": [1.966, 1.971, 1.975, 1.975, 1.968]}, "charge_0": {"change_in_formation_energy_meV": [51, 25, 0, -24, -49], "mean_distance_from_C_to_its_3_nearest_O_Å": [1.358, 1.359, 1.36, 1.361, 1.362], "mean_distance_from_Li_to_its_1_nearest_O_Å": [1.696, 1.697, 1.699, 1.701, 1.702]}, "charge_-1": {"change_in_formation_energy_meV": [329, 162, 0, -151, -283], "mean_distance_from_Li_to_its_2_nearest_O_Å": [1.717, 1.721, 1.727, 1.733, 1.739], "mean_distance_from_C_to_its_2_nearest_O_Å": [1.329, 1.328, 1.328, 1.329, 1.33]}, "(+1/0)_above_the_valence_band_eV": [5.767, 5.634, 5.499, 5.36, 5.204], "(0/-1)_above_the_valence_band_eV": [5.976, 5.835, 5.698, 5.571, 5.464]}, "uniaxial_stress_along_[1 0 0]_unless_another_is_named": {"strain_%": [-1.0, 0.0, 1.0], "stress_GPa": [-0.8, 0.0, 0.8], "volume_change_per_unit_strain": 0.89, "band_gap_eV": [7.733, 7.702, 7.657], "rise_of_the_valence_top_beyond_its_mean_slope_meV": [0, 0, 13], "charge_+1": {"direction": ["[0 1 0]", null, "[1 0 0]"], "change_in_formation_energy_meV": [-65, 0, 41], "the_same_at_the_conduction_band_meV": [-34, 0, -4], "mean_distance_from_C_to_its_4_nearest_O_Å": [1.391, 1.392, 1.392], "mean_distance_from_Li_to_its_4_nearest_O_Å": [1.974, 1.975, 1.977]}, "charge_0": {"direction": ["[1 1 0]", null, "[1 0 0]"], "change_in_formation_energy_meV": [-11, 0, -53], "mean_distance_from_C_to_its_3_nearest_O_Å": [1.359, 1.36, 1.36], "mean_distance_from_Li_to_its_1_nearest_O_Å": [1.7, 1.699, 1.698]}, "charge_-1": {"direction": ["[0 1 0]", null, "[1 1 0]"], "change_in_formation_energy_meV": [44, 0, -108], "mean_distance_from_Li_to_its_2_nearest_O_Å": [1.724, 1.727, 1.73], "mean_distance_from_C_to_its_2_nearest_O_Å": [1.329, 1.328, 1.328]}, "(+1/0)_above_the_valence_band_eV": [5.552, 5.499, 5.405], "(0/-1)_above_the_valence_band_eV": [5.753, 5.698, 5.643]}}, "run_times": ["HSE06 relaxation and search for lower states of the perfect supercell, in the DFT code (144 atoms): 24 s on one H200.", "HSE06 relaxation and search for lower states, in the DFT code, 3 runs (145 atoms): 27 to 29 s each on one H100.", "HSE06 relaxations and searches for lower states under strain of the perfect supercell, in the DFT code, 2 runs (144 atoms): 36 to 37 s each on one H100.", "HSE06 relaxations and searches for lower states under strain of the perfect supercell, in the DFT code, 3 runs (144 atoms): 38 to 68 s each on one H200.", "HSE06 relaxations and searches for lower states under strain, in the DFT code, 3 runs (145 atoms): 146 to 200 s each on one H100.", "DD-r²SCAN relaxation and search for lower states of the perfect supercell, in the DFT code (144 atoms): 47 s on one H200.", "DD-r²SCAN relaxation and search for lower states, in the DFT code, 3 runs (145 atoms): 39 to 45 s each on one H100.", "r²SCAN relaxation and search for lower states of the perfect supercell, in the DFT code (144 atoms): 97 s on 8 vCPUs (AMD EPYC).", "r²SCAN relaxation and search for lower states, in the DFT code, 3 runs (145 atoms): 117 to 221 s each on 8 vCPUs (AMD EPYC 9755)."]}